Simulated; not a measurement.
{"series": "Selective deposition: Hf(NMe₂)₄ [tetrakis(dimethylamido)hafnium] on a layer of HBpin [pinacolborane] on each surface", "what_changes": "the surface", "about": "These values are gathered from the members' own records, and the series may have further members that aren't given here. A pair of members is compared in the methods that have both. The methods disagree on it if two put it in opposite orders, each by more than any stated margin, and it's otherwise too close to tell if one is within that margin. Signs are counted likewise. A percentage is null where the mean size is within the margin. Agreement between methods doesn't show that they're right.", "quantities": [{"quantity": "the whole precursor's adsorption energy on the full layer, in eV", "methods_and_checks": ["Plane-wave PAW DFT on slabs in the DFT code. Learned potentials proposed the structures, r²SCAN+rVV10 converged them, and any other method is a single point on those. Energies have no zero-point terms. Each member has the fastest of its searched reactions, by transition-state theory at 250 °C and 10 Pa, so the sort can change along the series. A product can fall back until its by-product leaves, or until a further step uses it up, which is assumed to take a second. An H atom that splits off an arriving molecule on a metal is assumed not to return. The layer is one packing in a small periodic cell, on an ideal slab, and a missing molecule repeats in every cell. A real layer has a range of gaps, and boundaries and dirt, and can spread aside to make room. A co-reactant can also change it, as by hydrolysing a silane's remaining ligands. So these numbers don't say whether a real film grows. No barrier in a layer has been checked against a measurement. Forty cases on layers were searched again, from another seed and with twice the effort. In r²SCAN+rVV10, 76 bound states moved by 0.06 eV on average (5% of the binding), and three were lower by 0.2 to 0.9 eV. 126 reactions' tops moved by 0.15 eV (13% of their mean distance from the gas's level): 12 were lower by 0.2 to 1.3 eV, and 14 higher by 0.2 to 1.0. So the fastest rate at 250 °C moved over a hundredfold on 17 of 75 faces. Both searches share their potentials and their rules for sites, and can miss the same path. These are calculated steps on ideal slabs, and no forecast of whether or where a film grows, even where the methods agree. A rule that we built on such steps called 22 of 50 published cases of selective deposition rightly (44%), where always saying “no selectivity” gets 25."], "members": [{"member": "amorphous Si₃N₄ with 4.3 NH₂ and 4.3 NH per nm²", "r²SCAN+rVV10": -0.86, "rev-vdW-DF2": -0.75, "optB88-vdW": -1.18, "HSE06-D3(BJ)": -0.89, "ωB97M-V": -0.99}, {"member": "bare W(110)", "r²SCAN+rVV10": -0.77, "rev-vdW-DF2": -0.66, "optB88-vdW": -0.97}]}, {"quantity": "the energy of the fastest reaction's top on the full layer, from the reactants, in eV", "methods_and_checks": ["Plane-wave PAW DFT on slabs in the DFT code. Learned potentials proposed the structures, r²SCAN+rVV10 converged them, and any other method is a single point on those. Energies have no zero-point terms. Each member has the fastest of its searched reactions, by transition-state theory at 250 °C and 10 Pa, so the sort can change along the series. A product can fall back until its by-product leaves, or until a further step uses it up, which is assumed to take a second. An H atom that splits off an arriving molecule on a metal is assumed not to return. The layer is one packing in a small periodic cell, on an ideal slab, and a missing molecule repeats in every cell. A real layer has a range of gaps, and boundaries and dirt, and can spread aside to make room. A co-reactant can also change it, as by hydrolysing a silane's remaining ligands. So these numbers don't say whether a real film grows. No barrier in a layer has been checked against a measurement. Forty cases on layers were searched again, from another seed and with twice the effort. In r²SCAN+rVV10, 76 bound states moved by 0.06 eV on average (5% of the binding), and three were lower by 0.2 to 0.9 eV. 126 reactions' tops moved by 0.15 eV (13% of their mean distance from the gas's level): 12 were lower by 0.2 to 1.3 eV, and 14 higher by 0.2 to 1.0. So the fastest rate at 250 °C moved over a hundredfold on 17 of 75 faces. Both searches share their potentials and their rules for sites, and can miss the same path. These are calculated steps on ideal slabs, and no forecast of whether or where a film grows, even where the methods agree. A rule that we built on such steps called 22 of 50 published cases of selective deposition rightly (44%), where always saying “no selectivity” gets 25."], "members": [{"member": "amorphous Si₃N₄ with 4.3 NH₂ and 4.3 NH per nm²", "note": "N–H* + Hf(NMe₂)₄ → N–Hf(NMe₂)₃* + HNMe₂.", "r²SCAN+rVV10": 0.44, "rev-vdW-DF2": 0.85, "optB88-vdW": 0.33, "HSE06-D3(BJ)": 0.56, "ωB97M-V": 0.24}, {"member": "bare W(110)", "note": "Hf(NMe₂)₄ → C₈H₂₃HfN₄* + H*, by C–H scission. Its product has a HfC₈H₂₃N₄ with no bond to the face or the layer. Whether that would stay wasn't calculated.", "r²SCAN+rVV10": 1.54, "rev-vdW-DF2": 1.7, "optB88-vdW": 1.35}]}, {"quantity": "the whole precursor's adsorption energy on the layer with one molecule missing, in eV", "methods_and_checks": ["Plane-wave PAW DFT on slabs in the DFT code. Learned potentials proposed the structures, r²SCAN+rVV10 converged them, and any other method is a single point on those. Energies have no zero-point terms. Each member has the fastest of its searched reactions, by transition-state theory at 250 °C and 10 Pa, so the sort can change along the series. A product can fall back until its by-product leaves, or until a further step uses it up, which is assumed to take a second. An H atom that splits off an arriving molecule on a metal is assumed not to return. The layer is one packing in a small periodic cell, on an ideal slab, and a missing molecule repeats in every cell. A real layer has a range of gaps, and boundaries and dirt, and can spread aside to make room. A co-reactant can also change it, as by hydrolysing a silane's remaining ligands. So these numbers don't say whether a real film grows. No barrier in a layer has been checked against a measurement. Forty cases on layers were searched again, from another seed and with twice the effort. In r²SCAN+rVV10, 76 bound states moved by 0.06 eV on average (5% of the binding), and three were lower by 0.2 to 0.9 eV. 126 reactions' tops moved by 0.15 eV (13% of their mean distance from the gas's level): 12 were lower by 0.2 to 1.3 eV, and 14 higher by 0.2 to 1.0. So the fastest rate at 250 °C moved over a hundredfold on 17 of 75 faces. Both searches share their potentials and their rules for sites, and can miss the same path. These are calculated steps on ideal slabs, and no forecast of whether or where a film grows, even where the methods agree. A rule that we built on such steps called 22 of 50 published cases of selective deposition rightly (44%), where always saying “no selectivity” gets 25."], "members": [{"member": "amorphous Si₃N₄ with 4.3 NH₂ and 4.3 NH per nm²", "r²SCAN+rVV10": -1.3, "rev-vdW-DF2": -0.98, "optB88-vdW": -1.46, "HSE06-D3(BJ)": -1.31, "ωB97M-V": -1.55}, {"member": "bare W(110)", "r²SCAN+rVV10": -1.17, "rev-vdW-DF2": -1.0, "optB88-vdW": -1.37}]}, {"quantity": "the energy of the fastest reaction's top on the layer with one molecule missing, from the reactants, in eV", "methods_and_checks": ["Plane-wave PAW DFT on slabs in the DFT code. Learned potentials proposed the structures, r²SCAN+rVV10 converged them, and any other method is a single point on those. Energies have no zero-point terms. Each member has the fastest of its searched reactions, by transition-state theory at 250 °C and 10 Pa, so the sort can change along the series. A product can fall back until its by-product leaves, or until a further step uses it up, which is assumed to take a second. An H atom that splits off an arriving molecule on a metal is assumed not to return. The layer is one packing in a small periodic cell, on an ideal slab, and a missing molecule repeats in every cell. A real layer has a range of gaps, and boundaries and dirt, and can spread aside to make room. A co-reactant can also change it, as by hydrolysing a silane's remaining ligands. So these numbers don't say whether a real film grows. No barrier in a layer has been checked against a measurement. Forty cases on layers were searched again, from another seed and with twice the effort. In r²SCAN+rVV10, 76 bound states moved by 0.06 eV on average (5% of the binding), and three were lower by 0.2 to 0.9 eV. 126 reactions' tops moved by 0.15 eV (13% of their mean distance from the gas's level): 12 were lower by 0.2 to 1.3 eV, and 14 higher by 0.2 to 1.0. So the fastest rate at 250 °C moved over a hundredfold on 17 of 75 faces. Both searches share their potentials and their rules for sites, and can miss the same path. These are calculated steps on ideal slabs, and no forecast of whether or where a film grows, even where the methods agree. A rule that we built on such steps called 22 of 50 published cases of selective deposition rightly (44%), where always saying “no selectivity” gets 25."], "members": [{"member": "amorphous Si₃N₄ with 4.3 NH₂ and 4.3 NH per nm²", "note": "N–H* + Hf(NMe₂)₄ → N–Hf(NMe₂)₃* + HNMe₂.", "r²SCAN+rVV10": -1.08, "rev-vdW-DF2": -0.79, "optB88-vdW": -1.23, "HSE06-D3(BJ)": -1.07, "ωB97M-V": -1.22}, {"member": "bare W(110)", "note": "Hf(NMe₂)₄ → C₈H₂₃HfN₄* + H*, by C–H scission, where the product has changes beyond this equation (1 more C–H bond parted). Somewhere on its path other bonds changed too, or an inhibitor was pushed up.", "r²SCAN+rVV10": -0.53, "rev-vdW-DF2": -0.27, "optB88-vdW": -0.53}]}]}